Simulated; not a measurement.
{"material": "P6₃/mmc ScAl₃C₃(0001) on P-3m1 ZrSe₂(0001)", "family": "junctions of semiconductors and insulators", "design": {"substrate": "ZrSe2", "film": "ScAl3C3", "fit": 1}, "method": "One abrupt interface between two stoichiometric slabs in vacuum, at 0 K, with the film strained to the substrate. Indices are on the axes of each space group's standard setting. Each crystal was relaxed beforehand in r²SCAN+rVV10 in VASP. The learned potential PET-MAD ranked its faces and endings, and with D3 chose the arrangement, and but for magnetic metals and some other magnets set the film's thinning and inner displacements and each slab's far face, which DFT holds as they are. r²SCAN+rVV10 in our DFT code (PAW, 480 eV, dipole correction) relaxed up to 6 Å on each side of the interface, and the same atoms of each slab alone, for up to three pairs of endings. The values are those of the pair with the highest work of separation less the cost of its two cuts, which is the potential's less what the bare slabs gain in DFT. Band edges are those of the unstrained bulk crystals in HSE06, plus any spin–orbit shift from r²SCAN in VASP, lined up by the atoms' potentials in each slab's middle, and followed to the interface along any field there.", "check_against_measurements": {"summary": "The valence offsets were compared with published measurements on 103 pairs, whatever face was measured, and the conduction offsets on 40, many of them derived from measured gaps. They were 0.91 and 0.93 eV off (root mean square). Half of the valence offsets were within 0.38 eV, but 19 missed by over 1 eV, and the worst by 3.9 eV. Sorted afterwards, those with a face that is said to be made neutral by a partly filled plane, or with a warning of a field, did no better than predicting no change, and those with a gap of over 6 eV were about 1.2 eV off. The work and the dipole are unchecked. About a fifth of the library was added after this comparison: most of its magnets, ordered alloys and semimetals, every crystal of over 24 atoms, and those with Pr, Nd or a noble gas.", "properties": {"valence offset": {"bar": "missed, with a mean error in a change of 0.92 eV, against a bar of 0.35 and 1.76 for predicting no change", "least_change_taken_as_resolved": "0.95 eV"}, "conduction offset": {"bar": "missed, with a mean error in a change of 0.70 eV, against a bar of 0.35 and 1.42 for predicting no change", "least_change_taken_as_resolved": "0.95 eV"}}}, "warnings": ["Nothing tests how far the two crystals would react in time, or whether this interface could be grown. Other faces, endings or oxygen contents can give very different values."], "caution": "Some of these results are doubtful; see the notes after them.", "substrate": {"formula": "ZrSe2", "space_group": "P-3m1", "lattice_lengths_A": [3.796, 3.796, 6.192], "face": "(0001)", "cells_in_the_ending": 1, "outer_planes_before_relaxing": "Se, Zr at 1.6 Å", "on_the_relaxed_bare_face": "each element's outermost atom lies at a depth of 0.0 Å for Se and 1.6 Å for Zr", "hse06_gap_eV": 0.85, "r2scan_rvv10_gap_without_spin_orbit_coupling_eV": 0.6, "spin_orbit_coupling_included": true, "bare_ionisation_energy_eV": 5.94, "bare_electron_affinity_eV": 5.09}, "film": {"formula": "ScAl3C3", "space_group": "P6_3/mmc", "lattice_lengths_A": [3.342, 3.342, 16.691], "face": "(0001)", "cells_in_the_ending": 2, "outer_planes_before_relaxing": "Sc, C₂ at 1.5 Å, Al₂ at 2.2 Å", "on_the_relaxed_bare_face": "each element's outermost atom lies at a depth of 0.0 Å for Sc, 1.1 Å for C and 1.7 Å for Al", "note": "The lattice lengths are the unstrained crystal's, and the bare levels the strained film's.", "hse06_gap_eV": 0.73, "r2scan_rvv10_gap_without_spin_orbit_coupling_eV": 0.26, "spin_orbit_coupling_included": false, "bare_ionisation_energy_eV": 2.06, "bare_electron_affinity_eV": 1.33}, "fit": "4 cells of ScAl₃C₃(0001) on 3 of ZrSe₂(0001), with [2-1-10] along [1-100], in 37.4 Å² and 120 atoms; the film is strained by −1.7% and −1.7% in the plane and +0.8% along its normal", "values": {"valence_offset_eV": 0.76, "conduction_offset_eV": 0.64, "work_of_separation_J_per_m2": 1.38, "shortest_distance_across_A": 2.85, "interface_dipole_eV": -3.12, "alignment": "staggered (type II), with the lower conduction edge in ZrSe₂ and the higher valence edge in ScAl₃C₃"}, "standard_errors": {"valence_offset_eV": 0.2, "conduction_offset_eV": 0.2, "interface_dipole_eV": 0.2}, "definitions": {"valence_offset_eV": "The film's valence edge less the substrate's.", "conduction_offset_eV": "The film's conduction edge less the substrate's.", "work_of_separation_J_per_m2": "The energy to part the interface into two relaxed slabs, with the film still strained.", "shortest_distance_across_A": "The shortest distance between an atom of the substrate and one of the film.", "interface_dipole_eV": "How far joining raises the film's levels against the substrate's, from where a common vacuum level puts them.", "standard_errors": "Rough allowances for tied endings, a field in a slab, charge in r²SCAN's bands or a semimetal's gap on the k-mesh. They aren't statistical, and leave out the method's own error."}, "search": ["the learned potential PET-MAD, with D3's dispersion, relaxed 32 placings, and has a work of separation of 1.65 J/m² for this one", "ZrSe₂ ends, before relaxing and in one cell of its face, in Se, Zr at 1.6 Å", "ScAl₃C₃(0001) is made neutral by a partly filled outer plane, and ends, before relaxing and in 2 cells of its face, in Sc, C₂ at 1.5 Å, Al₂ at 2.2 Å"], "other_endings": [], "bonding": "shortest distance across 2.85 Å (Sc–Se, the film's atom first); contacts within 1.17 times their covalent radii and 0.7 Å of both atoms' shortest: Sc–Se 10.7 per nm² at 2.85–2.89 Å", "structure": {"cell_A": [[0.0, 6.575, 0.0], [-5.694, -3.287, 0.0], [0.0, 0.0, 61.44]], "symbols": "Se Zr Se Se Zr Se Se Zr Se Se Zr Se Se Zr Se Se Zr Se Se Zr Se Se Zr Se Se Zr Se Se Zr Se Se Zr Se Se Zr Se Sc C C Al Al Al C Al C Al Al C C Sc Sc C C Al Al Al C Al C Al Al C C Sc Sc C C Al Al Al C Al C Al Al C C Sc Sc C C Al Al Al C Al C Al Al C C Sc Sc C C Al Al Al C Al C Al Al C C Sc Sc C C Al Al Al C Al C Al Al C C Sc", "substrate_atoms": 36, "positions_from_the_learned_potential_A": [[-1.9, 1.1, 6.54], [-3.8, -0.01, 8.11], [-3.8, 2.19, 9.66], [-1.9, 1.1, 12.68], [-3.8, -0.0, 14.25], [-3.8, 2.19, 15.82], [-1.9, 1.1, 18.88], [-3.8, -0.0, 20.44], [-3.8, 2.19, 22.01], [-1.93, 1.07, 24.99], [-3.89, -0.04, 26.51], [-3.83, 2.17, 28.18], [-3.79, 4.38, 6.54], [-0.0, 6.57, 8.11], [-0.0, 2.19, 9.66], [-3.8, -2.19, 12.68], [0.0, 0.0, 14.25], [-0.0, 2.19, 15.82], [-3.8, -2.19, 18.88], [0.0, 0.0, 20.44], [-0.0, 2.19, 22.01], [-3.8, 4.35, 24.99], [-0.02, 0.07, 26.54], [-0.0, 2.19, 28.2], [-5.69, 1.1, 6.54], [-1.9, 3.28, 8.11], [-1.9, -1.09, 9.66], [-0.0, 4.38, 12.68], [-1.9, 3.29, 14.25], [-1.9, 5.48, 15.82], [-0.0, 4.38, 18.88], [-1.9, 3.29, 20.44], [-1.9, 5.48, 22.01], [-0.03, 4.41, 24.99], [-1.86, 3.24, 26.53], [-1.93, -1.11, 28.13], [-0.06, 2.14, 54.9], [-4.73, 3.78, 53.87], [-1.68, 5.42, 53.57], [-3.59, 2.14, 53.22], [-0.89, 3.78, 52.94], [-4.61, 3.78, 51.02], [-3.68, 2.14, 51.07], [-1.78, 5.43, 51.08], [-0.82, 3.78, 50.97], [-3.67, 2.14, 49.0], [-0.83, 3.78, 49.0], [-4.62, 3.78, 48.27], [-1.78, 5.43, 48.27], [-5.57, -1.15, 46.81], [-2.72, 3.78, 46.81], [-3.67, 2.14, 45.35], [-0.83, 3.78, 45.35], [-4.62, 3.78, 44.63], [-1.77, 5.43, 44.63], [-3.67, 2.14, 42.6], [-4.62, 3.78, 42.6], [-0.83, 3.78, 42.6], [-1.77, 5.43, 42.6], [-4.62, 3.78, 40.58], [-1.77, 5.43, 40.58], [-3.67, 2.14, 39.86], [-0.83, 3.78, 39.86], [-5.57, -1.15, 38.4], [-2.72, 3.78, 38.4], [-4.62, 3.78, 36.94], [-1.77, 5.43, 36.94], [-3.67, 2.14, 36.21], [-0.83, 3.78, 36.21], [-4.63, 3.78, 34.13], [-3.66, 2.14, 34.24], [-1.76, 5.43, 33.97], [-0.83, 3.78, 34.17], [-3.76, 2.15, 32.24], [-0.73, 3.78, 32.01], [-4.53, 3.78, 31.61], [-1.87, 5.43, 31.56], [-2.84, 3.78, 30.28], [-0.06, 5.43, 54.9], [-4.73, 0.49, 53.87], [-1.68, 2.14, 53.57], [-3.59, -1.15, 53.22], [-0.89, 0.49, 52.94], [-4.61, 0.49, 51.02], [-3.68, -1.15, 51.07], [-1.78, 2.14, 51.08], [-0.82, 0.49, 50.97], [-3.67, -1.15, 49.0], [-0.83, 0.5, 49.0], [-4.62, 0.5, 48.27], [-1.78, 2.14, 48.27], [-5.57, 2.14, 46.81], [-2.72, 0.5, 46.81], [-3.67, -1.15, 45.35], [-0.83, 0.49, 45.35], [-4.62, 0.5, 44.63], [-1.77, 2.14, 44.63], [-3.67, -1.15, 42.6], [-4.62, 0.5, 42.6], [-0.83, 0.49, 42.6], [-1.77, 2.14, 42.6], [-4.62, 0.5, 40.58], [-1.77, 2.14, 40.58], [-3.67, -1.15, 39.86], [-0.83, 0.5, 39.86], [-5.57, 2.14, 38.4], [-2.72, 0.5, 38.4], [-4.62, 0.5, 36.94], [-1.77, 2.14, 36.94], [-3.67, -1.15, 36.21], [-0.83, 0.5, 36.21], [-4.63, 0.49, 34.08], [-3.66, -1.15, 34.25], [-1.76, 2.14, 34.03], [-0.83, 0.49, 34.17], [-3.77, -1.16, 32.25], [-0.72, 0.5, 32.0], [-4.53, 0.5, 31.68], [-1.87, 2.14, 31.49], [-2.87, 0.49, 30.31]], "relaxed_positions_A": [[-1.9, 1.1, 6.54], [-3.8, -0.01, 8.11], [-3.8, 2.19, 9.66], [-1.9, 1.1, 12.68], [-3.8, 0.0, 14.25], [-3.8, 2.19, 15.82], [-1.9, 1.1, 18.88], [-3.8, 0.0, 20.44], [-3.8, 2.19, 22.01], [-1.93, 1.07, 24.99], [-3.87, -0.04, 26.52], [-3.82, 2.17, 28.19], [-3.79, 4.38, 6.54], [-0.0, 6.57, 8.11], [-0.0, 2.19, 9.66], [-3.8, -2.19, 12.68], [0.0, 0.0, 14.25], [0.0, 2.19, 15.82], [-3.8, -2.19, 18.88], [0.0, 0.0, 20.44], [0.0, 2.19, 22.01], [-3.81, 4.35, 24.99], [-0.02, 0.04, 26.54], [-0.02, 2.18, 28.19], [-5.69, 1.1, 6.54], [-1.9, 3.28, 8.11], [-1.9, -1.09, 9.66], [0.0, 4.38, 12.68], [-1.9, 3.29, 14.25], [-1.9, 5.48, 15.82], [0.0, 4.38, 18.88], [-1.9, 3.29, 20.44], [-1.9, 5.48, 22.01], [-0.03, 4.39, 24.99], [-1.88, 3.24, 26.53], [-1.93, -1.11, 28.15], [-0.06, 2.14, 54.94], [-4.73, 3.79, 53.92], [-1.68, 5.43, 53.62], [-3.59, 2.14, 53.26], [-0.9, 3.79, 52.99], [-4.61, 3.79, 51.06], [-3.68, 2.14, 51.11], [-1.79, 5.43, 51.13], [-0.82, 3.79, 51.02], [-3.68, 2.14, 49.04], [-0.83, 3.79, 49.04], [-4.62, 3.79, 48.32], [-1.78, 5.43, 48.32], [-5.57, -1.14, 46.85], [-2.72, 3.79, 46.85], [-3.67, 2.14, 45.39], [-0.83, 3.79, 45.39], [-4.62, 3.79, 44.67], [-1.78, 5.43, 44.67], [-3.67, 2.14, 42.65], [-4.62, 3.79, 42.65], [-0.83, 3.79, 42.65], [-1.78, 5.43, 42.65], [-4.62, 3.79, 40.62], [-1.78, 5.43, 40.62], [-3.67, 2.14, 39.9], [-0.83, 3.79, 39.9], [-5.57, -1.14, 38.44], [-2.73, 3.79, 38.44], [-4.62, 3.79, 36.98], [-1.78, 5.43, 36.98], [-3.68, 2.14, 36.26], [-0.83, 3.79, 36.26], [-4.62, 3.79, 34.18], [-3.66, 2.15, 34.28], [-1.77, 5.43, 34.03], [-0.83, 3.79, 34.21], [-3.75, 2.16, 32.28], [-0.73, 3.77, 32.07], [-4.53, 3.79, 31.61], [-1.85, 5.43, 31.57], [-2.81, 3.79, 30.31], [-0.06, 5.43, 54.94], [-4.73, 0.5, 53.92], [-1.68, 2.14, 53.62], [-3.59, -1.15, 53.26], [-0.9, 0.5, 52.99], [-4.61, 0.5, 51.06], [-3.68, -1.15, 51.11], [-1.79, 2.14, 51.13], [-0.82, 0.5, 51.02], [-3.68, -1.14, 49.04], [-0.83, 0.5, 49.04], [-4.62, 0.5, 48.32], [-1.78, 2.14, 48.32], [-5.57, 2.14, 46.85], [-2.72, 0.5, 46.85], [-3.67, -1.15, 45.39], [-0.83, 0.5, 45.39], [-4.62, 0.5, 44.67], [-1.78, 2.14, 44.67], [-3.67, -1.15, 42.65], [-4.62, 0.5, 42.65], [-0.83, 0.5, 42.65], [-1.78, 2.14, 42.65], [-4.62, 0.5, 40.62], [-1.78, 2.14, 40.62], [-3.67, -1.14, 39.9], [-0.83, 0.5, 39.9], [-5.57, 2.14, 38.44], [-2.73, 0.5, 38.44], [-4.62, 0.5, 36.98], [-1.78, 2.14, 36.98], [-3.68, -1.14, 36.26], [-0.83, 0.5, 36.26], [-4.62, 0.5, 34.11], [-3.67, -1.14, 34.29], [-1.77, 2.15, 34.14], [-0.83, 0.5, 34.21], [-3.76, -1.16, 32.28], [-0.72, 0.51, 32.06], [-4.52, 0.5, 31.7], [-1.85, 2.14, 31.46], [-2.85, 0.5, 30.33]], "largest_force_eV_per_A": 0.038}, "notes_on_the_results": {"warnings": ["Alone, the slab of ScAl₃C₃ has states deep in its gap, as a face that isn't fully reconstructed does. Its bare levels, the dipole and the work may therefore be far from a real surface's, and so may the line-up where the crystals hardly bond.", "In r²SCAN's narrower gaps the two crystals' bands overlap, so charge that passes between them may make the offsets too small."]}, "run_times": ["structure search with the learned potential PET-MAD and D3 (120 atoms): 249 s on 16 vCPUs (AMD EPYC).", "r²SCAN+rVV10 potentials and edges of a bulk crystal in our DFT code, 2 runs (3 to 14 atoms): 6 to 11 s each on 16 vCPUs (AMD EPYC, Intel Xeon).", "HSE06 band edges of a bulk crystal in our DFT code, 2 runs (3 to 14 atoms): 7 s each on 16 vCPUs (AMD EPYC).", "r²SCAN+rVV10 relaxation of a slab in our DFT code, 2 runs (84 to 120 atoms): 654 to 1,614 s each on 16 vCPUs (AMD EPYC, Intel Xeon).", "r²SCAN+rVV10 single point of a slab in our DFT code, 2 runs (84 to 120 atoms): 178 to 611 s each on 16 vCPUs (AMD EPYC).", "r²SCAN+rVV10 relaxation of a slab in our DFT code (36 atoms): 23 s on 16 vCPUs (AMD EPYC).", "r²SCAN+rVV10 single point of a slab in our DFT code (36 atoms): 39 s on 16 vCPUs (Intel Xeon)."]}